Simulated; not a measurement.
{"formula": "Sr4InSn3", "space_group": "Pmm2", "property": "Bader charges", "method": {"name": "r²SCAN, with Bader's analysis of the density", "program": "our DFT code", "known_error": "In our tests on over 100 crystals, our DFT code's and VASP's mean charges of an element differed by 0.01 e in the median, and by about 0.3 e at most, in perchlorates, where our DFT code's match a calculation with all the electrons."}, "notes": ["Sites are numbered by element in the order of the structure's list, and are given only where an element's atoms differ by 0.05 e or more.", "A Bader charge is not an oxidation state: in a salt it's usually smaller, and in an alloy it also counts how the atoms share the space.", "Our own script averages the atoms' charges, and gives any maximum of the density on a bond between two like atoms of a non-metal or metalloid to those atoms.", "Electrons between the atoms, as in an electride, count as an atom's unless the density has a maximum there.", "The values leave out spin–orbit coupling."], "structure": {"cell": {"a": 4.613, "b": 5.039, "c": 12.139}, "sites": [["Sr", "1a", 0, 0, 0], ["Sr", "1b", 0, 0.5, 0.4984], ["Sr", "1c", 0.5, 0, 0.2717], ["Sr", "1d", 0.5, 0.5, 0.7703], ["In", "1a", 0, 0, 0.7112], ["Sn", "1b", 0, 0.5, 0.2117], ["Sn", "1c", 0.5, 0, 0.5579], ["Sn", "1d", 0.5, 0.5, 0.0586]], "relaxed_in": "r²SCAN", "starting_structure": "a guess, made by putting other elements into another crystal's structure, and relaxing or resizing it with learned potentials"}, "values": {"mean_charges_e": {"Sr": 1.34, "In": -1.2, "Sn": -1.39}, "charges_of_unlike_sites_e": {"Sn1": -1.31, "Sn2": -1.57, "Sn3": -1.3}, "mean_basin_volumes_Å3": {"Sr": 22.9, "In": 46.4, "Sn": 48.0}}, "ground_state": {"method": "r²SCAN", "program": "our DFT code", "energy_above_hull_meV_per_atom": 0, "magnetic_order": "none"}, "run_times": {"this_property": ["Our DFT code, r²SCAN single point with Bader charges (8 atoms, 336 k-points): 47 s on 4 vCPUs (AMD EPYC)."]}}